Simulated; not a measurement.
{"reaction": "Ni(OH)Cl + H2O → Ni(OH)2 + HCl", "what": "Protolysis in the gas: the OH of H2O takes the place of Cl on Ni, and that leaves with its H.", "about": "One reaction of two uncharged molecules in the gas. The first is a precursor for atomic layer or chemical vapour deposition, a fragment of one or the product of its earlier exchanges, and the other a co-reactant, etchant, by-product or radical that it may meet. Such reactions run where doses overlap, and are only analogues of those on a surface. The reaction was listed by rule, so the same pair may react faster in another way, and its molecules may never have been made. Each is taken as a monomer, though some, such as BH3 and many of Al's, dimerise. Formulas show which atoms are joined, and no multiple bonds.", "method": {"program": "PySCF 2.15.1, in Gaussian basis sets with density fitting. Elements beyond Kr have scalar-relativistic core potentials, and lighter ones no relativity.", "search": "The learned potential OrbMol-v2 searched each molecule's shapes, conformers and spins. It sought the path from random guesses with the bonds half made, and by drawing the free molecules together, and followed each saddle down on both sides. Isomers of one complex are taken to interconvert freely.", "structures": "The lowest few forms of each molecule and the lowest path's saddles were relaxed in ωB97X-D3(BJ), in def2-TZVP with def2-SVP on C and H. So were that path's intermediates, and the reactants' complex and the deepest one where the potential binds them by over 34 kJ/mol, in one whole spin. That functional also gave the harmonic vibrations (by finite differences), the dipoles, the Mayer bond orders and the Hirshfeld charges, whose free atoms are spherical, spin-restricted Hartree–Fock ones.", "energies": "Single points on those structures in def2-TZVPD, with no counterpoise correction. ωB97M-V is the main method, and each molecule has the spin that is lowest in it. Open shells are unrestricted, and so is a singlet saddle, pair's complex or molecule with a partly filled d shell, where ωB97X-D3(BJ) finds that lower. Those states were tested for stability only in that functional, from which the others start. The d⁰ molecules of Cr, Ru and Os were tested too, unless a doubt says otherwise, but are taken as open shells only where all four functionals prefer that by 8 kJ/mol or more, since exact exchange favours it. Other singlet molecules are restricted and untested. r²SCAN has no exact exchange, and usually puts barriers too low. Spin–orbit coupling is left out, but for the levels of free O, OH and halogen atoms, which are from separate first-order PBE0 runs in our DFT code.", "thermal_terms": "Ideal gases at 1 bar, of rigid rotors with unscaled harmonic vibrations, each in one conformer. The entropy of modes under about 100 cm⁻¹ is damped by Grimme's formula. All the methods share these terms.", "rates": "Transition-state theory from the free reactants over each saddle, with Eckart's tunnelling. That is in series with their meeting, as hard spheres 5 Å across, and with the products' parting, by detailed balance with such a meeting (or for a single product, with its falling apart at kT/h). They're forward rates, in the limit of high pressure, with any complex in a steady state. An error of 10 kJ/mol changes one eightfold at 300 °C. The shared entropies' error can be tenfold too, and isn't in the spread."}, "known_errors": ["Against measurements on small molecules, ωB97M-V missed three of our five marks. Its reaction enthalpies are off by 7 kJ/mol on average (8%) in 27 cases with no transition metal, which passed, and by 20 (24%) in 14 with one, which missed. Its 16 rates of abstraction are off threefold on average, which passed. Its 12 other rates are off twentyfold, and their changes between like cases by 106%, which missed. The worst are its only two of transition metals: Ti(NMe2)4 with NH3 is ten million times too slow, for no known reason, and Fe(CO)4 with H2, which changes spin, 20,000 times too fast. Its 20 activation energies are off by 7 kJ/mol (42%), which missed. In that order CCSD(T), which lacks that Ti case, is off by 6%, 16%, elevenfold, eightfold and 21%. Four more cases have no calculated rate. Nearly all the rates are of silanes and germanes, and none is of Mo, W, Ru, Rh or Ir, nor of an exchange between centres, a silylation, an addition to an oxo or a transfer of O.", "In 47 random cases with a rate, most of them small, a separate search from other random starts gave one over ten times higher in 1 (2%), by 300,000 times, and over ten times lower in 2.", "DFT refines only the potential's lowest saddle for a stage, unless that fails. "], "molecules": {"Ni(OH)Cl": {"spin": "triplet", "reacting_bonds": ["Ni–Cl 2.08 Å, order 1.08"], "charges_e": ["Ni +0.44"], "dipole_D": 2.24, "symmetry_number": 1}, "H2O": {"spin": "singlet", "reacting_bonds": ["H–O 0.96 Å, order 1.00"], "dipole_D": 2.05, "symmetry_number": 2}, "Ni(OH)2": {"spin": "triplet", "reacting_bonds": ["Ni–O 1.73 Å, order 1.05"], "charges_e": ["Ni +0.48"], "dipole_D": 0.0, "symmetry_number": 2}, "HCl": {"spin": "singlet", "reacting_bonds": ["H–Cl 1.28 Å, order 0.99"], "dipole_D": 1.26, "symmetry_number": 1}}, "reaction_enthalpy_at_298_K_kJ_mol": {"ωB97M-V": 73.6, "PW6B95-D3(BJ)": 74.7, "PBE0-D3(BJ)": 75.9, "r²SCAN-D4": 74.1, "range": "2.3 kJ/mol, 3% of their mean size", "signs": "agree"}, "of_which_zero_point_kJ_mol": -6.4, "reaction_entropy_at_298_K_J_mol_K": -12.7, "ωB97M-V_reaction_free_energy_at_1_bar_kJ_mol": {"100 °C": 78.2, "200 °C": 79.2, "300 °C": 80.1, "400 °C": 80.8}, "paths": [{"whole_spin": "triplet", "tries": 72, "path": "The lowest found. A lower one may exist.", "stages": [{"no_barrier": "On the potential the free products can fall together into the reactants' complex with no barrier. ωB97X-D3(BJ) single points at 20 places on that approach, from +1 to -158 kJ/mol over those molecules in their lowest spins, show none over 4 kJ/mol, though one between two of them wouldn't show, and that functional and basis tend to bind more than ωB97M-V does."}], "lowest_complexes_found": [{"what": "the reactants' complex", "enthalpy_over_the_free_reactants_at_298_K_kJ_mol": {"ωB97M-V": -76.1, "PW6B95-D3(BJ)": -69.8, "PBE0-D3(BJ)": -71.5, "r²SCAN-D4": -74.9, "range": "6.3 kJ/mol, 9% of their mean size", "signs": "agree"}, "entropy_at_298_K_J_mol_K": -129.6, "parting": ["Ni–Cl 2.12 Å, order 0.99", "H–O 0.97 Å, order 0.97"], "forming": ["Ni–O 2.07 Å, order 0.34", "H–Cl 3.53 Å, order 0.00"], "charge_on_the_first_reactants_atoms_e": -0.21, "spin_on_them": 1.95}]}], "rates": {"no_saddle": "The methods enter only by the reaction's free energy, so their agreement says nothing of the rate's error.", "°C": [100, 200, 300, 400], "log10_rate_constant_cm3_per_molecule_and_s": {"ωB97M-V": [-20.3, -18.1, -16.6, -15.5], "PW6B95-D3(BJ)": [-20.5, -18.2, -16.7, -15.6], "PBE0-D3(BJ)": [-20.6, -18.3, -16.8, -15.7], "r²SCAN-D4": [-20.4, -18.1, -16.6, -15.6], "range": [0.3, 0.2, 0.2, 0.2]}, "ωB97M-V_log10_chance_per_collision": [-11.1, -8.9, -7.4, -6.4], "ωB97M-V_limited_at_300_°C_by": "the products' parting, so this is only a ceiling, and the need to line up can make the real rate far lower"}, "doubts": ["Some of these results are doubtful; see the notes after them."], "notes_on_the_results": {"doubts": ["CCSD(T) is unsure for Ni(OH)2, whose T1 diagnostic is 0.102."]}, "run_times": ["search over shapes, conformers and spins, with the learned potential OrbMol-v2, 4 runs (2 to 5 atoms): 10 to 38 s each on 4 vCPUs (AMD EPYC, Intel Xeon).", "ωB97X-D3(BJ) relaxations and vibrations, and single points in four functionals, in PySCF, 2 runs (4 to 5 atoms): 808 to 1,256 s each on 16 vCPUs (AMD EPYC, Intel Xeon).", "ωB97X-D3(BJ) relaxations and vibrations, and single points in four functionals, in PySCF, 2 runs (2 to 3 atoms): 8 to 18 s each on 4 vCPUs (AMD EPYC).", "search for a reaction's path, with the learned potential OrbMol-v2 (7 atoms): 77 s on 16 vCPUs (Intel Xeon).", "ωB97X-D3(BJ) single points along a path, in PySCF (7 atoms): 605 s on 8 vCPUs (AMD EPYC).", "ωB97X-D3(BJ) relaxation of a complex, its vibrations, and single points in four functionals, in PySCF (7 atoms): 370 s on 8 vCPUs (AMD EPYC).", "CCSD(T) in a triple-zeta basis, and MP2 in that and a quadruple-zeta one, in PySCF, 2 runs (4 to 5 atoms): 434 to 922 s each on 8 vCPUs (AMD EPYC).", "CCSD(T) in a triple-zeta basis, and MP2 in that and a quadruple-zeta one, in PySCF, 2 runs (2 to 3 atoms): 4 to 5 s each on 4 vCPUs (AMD EPYC)."]}